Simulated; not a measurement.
{"formula": "Cu2HgF8", "space_group": "P4/mcc", "property": "Bader charges", "method": {"name": "r²SCAN, with Bader's analysis of the density", "program": "our DFT code", "known_error": "In our tests on over 100 crystals, our DFT code's and VASP's mean charges of an element differed by 0.01 e in the median, and by about 0.3 e at most, in perchlorates, where our DFT code's match a calculation with all the electrons."}, "notes": ["A Bader charge is not an oxidation state: in a salt it's usually smaller, and in an alloy it also counts how the atoms share the space.", "Our own script averages the atoms' charges, and gives any maximum of the density on a bond between two like atoms of a non-metal or metalloid to those atoms.", "The values leave out spin–orbit coupling.", "The remaining notes are on the crystal's structure and ground state.", "In our tests on oxides and fluorides of Cu or Ag that is beyond divalent, the gap in r²SCAN was typically 45 to 65% narrower than HSE06's, which may itself be too wide.", "With spin–orbit coupling a gap in r²SCAN is usually too narrow, so it needn't be nearer the real one than the gap without."], "structure": {"cell": {"a": 5.386, "c": 10.242}, "sites": [["Cu", "4e", 0, 0.5, 0], ["Hg", "2a", 0, 0, 0.25], ["F", "16n", 0.1573, 0.3263, 0.1195]], "relaxed_in": "r²SCAN", "starting_structure": "a guess, made by putting other elements into another crystal's structure, and relaxing or resizing it with learned potentials"}, "values": {"mean_charges_e": {"Cu": 1.59, "Hg": 1.47, "F": -0.58}, "mean_basin_volumes_Å3": {"Cu": 9.1, "Hg": 16.2, "F": 13.7}}, "ground_state": {"method": "r²SCAN", "program": "our DFT code", "energy_above_hull_meV_per_atom": 82, "magnetic_order": "none"}, "notes_on_the_results": {"notes": ["The basins leave out 3% of the cell, where the density is under 0.001 electrons per bohr³."]}, "run_times": {"this_property": ["Our DFT code, r²SCAN single point with Bader charges (22 atoms, 128 k-points): 48 s on 4 vCPUs (Intel Xeon)."]}}